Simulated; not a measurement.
{"series": "Interstitials at the extrinsic stacking fault on (1 1 1) in diamond-cubic Si", "what_changes": "the guest", "about": "These values are gathered from the members' own records, and the series may have further members that aren't given here. A pair of members is compared in the methods that have both. The methods disagree on it if two put it in opposite orders, each by more than any stated margin, and it's otherwise too close to tell if one is within that margin. Signs are counted likewise. A percentage is null where the mean size is within the margin. Agreement between methods doesn't show that they're right.", "quantities": [{"quantity": "the segregation energy on the lowest site found in or beside the fault, in eV", "methods_and_checks": ["Each energy is against a site far from the fault, and is negative where the fault binds the guest. r²SCAN relaxed a member in VASP 6.6.1, with plane waves and PAW, and any other functional is a single point on that structure, scaled to its own volume but for HSE06, which had one k-point and adds r²SCAN's change from that to its mesh. No segregation energy has been checked against a measurement. Any checks and tests that are quoted were made in another program, our DFT code, on like cells. On 33 cases in semiconductors, the two programs' segregation energies differed on average by 0.005 eV (2%) in r²SCAN and 0.004 (2%) in HSE06, and at most by 0.04 of 1.5 eV."], "members": [{"member": "interstitial H, at a charge of +1", "r2SCAN": -0.055, "HSE06": -0.049, "PBEsol": -0.051}, {"member": "interstitial He, neutral", "r2SCAN": -0.345, "HSE06": -0.318, "PBEsol": -0.298}, {"member": "interstitial Li, at a charge of +1", "r2SCAN": -0.136, "HSE06": -0.122, "PBEsol": -0.143}, {"member": "interstitial O, neutral", "r2SCAN": -0.03, "HSE06": -0.04, "PBEsol": -0.002}, {"member": "interstitial Na, at a charge of +1", "r2SCAN": -0.724, "HSE06": -0.709, "PBEsol": -0.696}, {"member": "interstitial Ar, neutral", "r2SCAN": -1.728, "HSE06": -1.686, "PBEsol": -1.582}, {"member": "interstitial K, at a charge of +1", "r2SCAN": -1.603, "HSE06": -1.561, "PBEsol": -1.476}, {"member": "interstitial Fe, neutral", "r2SCAN": -0.003, "HSE06": 0.11, "PBEsol": -0.224}, {"member": "interstitial Ni, neutral", "r2SCAN": -0.337, "HSE06": -0.268, "PBEsol": -0.369}, {"member": "interstitial Cu, at a charge of +1", "r2SCAN": -0.048, "HSE06": -0.04, "PBEsol": -0.051}, {"member": "interstitial Pd, neutral", "r2SCAN": -0.06, "HSE06": -0.047, "PBEsol": 0.026}, {"member": "interstitial Ag, at a charge of +1", "r2SCAN": -0.225, "HSE06": -0.248, "PBEsol": -0.196}, {"member": "interstitial Pt, neutral", "r2SCAN": -0.213, "HSE06": -0.188, "PBEsol": -0.184}, {"member": "interstitial Au, at a charge of +1", "r2SCAN": -0.153, "HSE06": -0.124, "PBEsol": -0.133}], "agreement": {"margin": 0.01, "all methods": {"on_each_member's_sign": {"agree": 11, "disagree": 2, "too_close_to_tell": 1}, "on_each_pair's_order": {"agree": 75, "disagree": 11, "too_close_to_tell": 5}}, "HSE06 against r2SCAN": {"on_each_member's_sign": {"agree": 13, "disagree": 0, "too_close_to_tell": 1}, "on_each_pair's_order": {"agree": 83, "disagree": 0, "too_close_to_tell": 8}, "mean_difference": 0.0264, "mean_absolute_difference_as_percent_of_the_mean_size": 7.7, "mean_absolute_difference_in_changes_between_members_as_percent_of_their_mean_size": 6.7}, "PBEsol against r2SCAN": {"on_each_member's_sign": {"agree": 11, "disagree": 1, "too_close_to_tell": 2}, "on_each_pair's_order": {"agree": 77, "disagree": 10, "too_close_to_tell": 4}, "mean_difference": 0.0201, "mean_absolute_difference_as_percent_of_the_mean_size": 14.3, "mean_absolute_difference_in_changes_between_members_as_percent_of_their_mean_size": 15.9}}}]}